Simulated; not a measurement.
{"formula": "Al3Cm3Si3O12N2", "space_group": "C2", "property": "magnetic ground state among collinear orders", "method": {"name": "r²SCAN", "program": "dft", "known_error": "On compounds of Ce, Yb and the actinides in our tests, it told rightly whether a magnet has a net moment or is an antiferromagnet in 29 of 41, and gave moments to 30 of 43 that have no magnetic order."}, "notes": ["The moments are spins alone, and a site's is that within a sphere whose radius is about 0.4 of its atom's shortest bond.", "A label such as Cm1 counts that element's sites, in the structure's order.", "The values with spin–orbit coupling rest on a further run, with no atom moved and the spins started along c. All the others leave it out.", "Nearly all the compounds of Cm from which the hull is built are copies of like elements' compounds, so a missing competing phase is likelier than usual.", "The gap in r²SCAN is typically 20 to 30% too narrow, by our tests.", "With spin–orbit coupling a gap in r²SCAN is usually too narrow, so it needn't be nearer the real one than the gap without."], "caution": "Some of these results are doubtful; see the notes after them.", "structure": {"cell": {"a": 13.495, "b": 8.077, "c": 4.877, "beta": 91.07}, "sites": [["Al", "2a", 0, 0, 0], ["Al", "4c", 0.1099, 0.1248, 0.47], ["Cm", "2a", 0, 0.415, 0], ["Cm", "4c", 0.203, 0.7815, 0.008], ["Si", "2b", 0, 0.7359, 0.5], ["Si", "4c", 0.1696, 0.5003, 0.4578], ["O", "4c", 0.0316, 0.1724, 0.7471], ["O", "4c", 0.0608, 0.8457, 0.7349], ["O", "4c", 0.118, 0.9854, 0.195], ["O", "4c", 0.1588, 0.3139, 0.3198], ["O", "4c", 0.1674, 0.4867, 0.7905], ["O", "4c", 0.2253, 0.0719, 0.6604], ["N", "4c", 0.0803, 0.6182, 0.3129]], "relaxed_in": "r²SCAN", "starting_structure": "a guess, made by putting other elements into another crystal's structure, with its cell estimated from like compounds, by learned potentials and a fit to DFT's volumes"}, "values": {"magnetic_order": "ferrimagnetic", "kind_of_order_is_decided_in_this_method": false, "net_moment_μB_per_formula_unit": 7.0, "magnetisation_T": 0.31, "site_moments_μB": {"Cm1": -6.43, "Cm2": 6.27}, "with_spin_orbit": {"sizes_of_spin_moments_μB": {"Cm": {"from": 6.09, "to": 6.25}}, "net_spin_moment_μB_per_formula_unit": 6.84}, "without_it_on_the_same_k_points": {"sizes_of_spin_moments_μB": {"Cm": {"from": 6.27, "to": 6.43}}, "net_spin_moment_μB_per_formula_unit": 7.0}, "list_of_orders": [{"order": "spins opposed in all of the Cm1–Cm2 pairs at 4.03 Å, all at 4.15 Å and all of the Cm1–Cm1 pairs at 4.88 Å", "energy_meV_per_magnetic_atom": -3.0}, {"order": "the ground state's order (spins opposed in all of the Cm1–Cm2 pairs at 4.03 Å, all at 4.15 Å and none of the Cm1–Cm1 pairs at 4.88 Å)", "energy_meV_per_magnetic_atom": -2.8}, {"order": "spins opposed in all of the Cm1–Cm2 pairs at 4.03 Å, none at 4.15 Å and all of the Cm1–Cm1 pairs at 4.88 Å", "energy_meV_per_magnetic_atom": -2.6}, {"order": "parallel spins", "energy_meV_per_magnetic_atom": 0}]}, "ground_state": {"method": "r²SCAN", "program": "dft", "energy_above_hull_meV_per_atom": 4}, "notes_on_the_results": {"notes": ["By their coarse meshes of k-points, the list's energies can be several meV off.", "The magnetic order is undecided, since the lowest states are too close to rank with confidence. One of them has opposed spins and no net moment, and the values are for another. Spins are opposed in all of the Cm1–Cm2 pairs at 4.03 Å and in all at 4.15 Å.", "No state is clearly lower than this one, of those found from ten collinear starts. The list's distances and energies, per Cm, are from rougher runs with fewer k-points, on the structure relaxed from parallel spins. With the full k-points, and relaxed only where that promised a gain, this state lies 2.8 meV per Cm below parallel spins. Relaxing this order promised next to no gain, so its structure is the one to which the parallel start relaxed. The gap depends on the order: in r²SCAN and on the same k-points, another state, with opposed spins and no net moment, has a gap that is 0.09 eV wider. The list leaves out further states, from −2.4 up."]}}